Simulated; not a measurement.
{"title": "I dissolved in IrSi, between its sites and at its vacancies", "series": ["I in silicides, at vacancies", "I in silicides, between the sites", "Light impurities in IrSi, at Ir vacancies", "Light impurities in IrSi, at Si vacancies", "Light impurities in IrSi, between the sites"], "method": "Plane-wave PAW DFT in VASP 6.6.1, in a neutral periodic cell of the ideal crystal, of fixed size, with no spin–orbit coupling. The supercells have no spin, though PBEsol tested the guest's main structures for a moment. The learned potentials PET-OMat-S 1.0 and PET-MAD-S 1.6 proposed structures and shaped the optimiser's steps, and give none of the values. r²SCAN relaxed them with quicker settings: a coarse 2×2×2 k-mesh, a smearing of 0.2 eV, a cutoff of 400 eV, and softer PAW datasets, some with fewer semicore shells. Those also gave the guest's force constants, by central differences with the host held still. Its final energies are single points at 500 eV, with the recommended or harder datasets, on a 5×5×5 mesh in the coarse mesh's density (Harris's energy), extrapolated from a smearing of 0.1 eV to none. For those each structure was given any symmetry that it had within 0.1 Å, and stretched to those datasets' lattice, which was relaxed at 800 eV. r²SCAN+rVV10, PBEsol and RPBE gave single points at those structures on the coarse mesh, stretched to each one's own lattice (for r²SCAN+rVV10 only to first order, by the pressure), and take r²SCAN's correction for the mesh and its force constants. Each relaxed its own gases and elements.", "search": "Each potential relaxed the guest from starts all over the crystal and within 2.8 Å of each vacancy, and shook the lowest forms. Forms with a neighbour of another element in the vacancy, and the guest at that neighbour's site, were also sought. r²SCAN screened the unlike low ones by single points, and relaxed the likeliest. A lower form can be missed, and the guest meets no other defect or guest. Twenty random cases were searched again, harder and from another seed but with the same potentials. They gave no lower interstitial, and one trap that was 0.04 eV lower. ", "definitions": "A solution energy is that of putting one guest atom in the crystal, in the lowest form found, and is positive where that costs energy. It's static unless it has the zero-point energies, of the guest and the gas alone. At a vacancy the guest may take the empty site or lie beside it, and the removed atom joins its own pure element (face-centred cubic Ir; diamond-cubic Si), so those energies are lower in a crystal that is poor in that element, and the sites are not for one equilibrium. A binding energy is that gained when an interstitial guest meets a vacancy that is already there. A solubility is the guests per host atom in equilibrium with 1 bar of each named gas, for an ideal gas and guests that don't meet. Above about −2 it only says how far the guest's activity must fall for the solution to be dilute, and any compound that the guest forms with the host would cap it. Values at a temperature count the guest's own harmonic vibrations and its equivalent places, but not the host's vibrations, expansion, melting or changes of phase, which can be worth a decade or two. A relaxation volume is the defect's swelling of the crystal at a fixed shape: the rise in the cell's pressure times its volume, over the bulk modulus for an even scaling of the perfect crystal. A free crystal's can differ much where the crystal is anisotropic or its atoms shift under pressure, and a small one even in sign. The strain energy is roughly what the even swelling would release, and hasn't been taken off.", "known_errors": "We found no sound measurement for this sort of guest and host, so these values are unchecked. In tests, a still finer mesh moved solution and binding energies by up to 0.07 eV (6%) in eight cases, harder datasets at 600 eV by up to 0.04 eV (1%) in six, and a self-consistent density moved five solution energies by up to 0.03 eV (1%). Seventeen metals' vacancies were within 3% of a second program's. The fine mesh's own correction can be 0.6 eV (20 to 60%), so the other methods, which borrow it, aren't wholly independent. The cell's size wasn't tested. Relaxation volumes come from the coarse mesh, and were up to 12% off for five interstitials, and probably about 20% for copper's vacancy, though one doubtful test gave 50%.", "doubts": ["Some of these results are doubtful; see the notes after them."], "host": {"name": "IrSi", "structure": "MnP type", "space_group": "Pnma (62)", "r²SCAN lattice constants, Å": [5.548, 3.262, 6.273], "r²SCAN bulk modulus, under a uniform stretch with no relaxation, GPa": 263, "supercell": "96 sites, about 12 Å or more from their images", "formation energy, eV per atom": {"r²SCAN": -0.74, "r²SCAN+rVV10": -0.74, "PBEsol": -0.74, "RPBE": -0.68}, "r²SCAN mean Bader charges, e": {"Ir": -1.24, "Si": 1.24}}, "forms": {"as an interstitial": {"solution energy, eV": {"from I₂ gas": {"static": {"r²SCAN": 5.84, "r²SCAN+rVV10": 5.69, "PBEsol": 5.68, "RPBE": 5.9}, "with zero-point energies": {"r²SCAN": 5.87, "r²SCAN+rVV10": 5.71, "PBEsol": 5.7, "RPBE": 5.92}}, "from HI, leaving H₂": {"static": {"r²SCAN": 5.92, "r²SCAN+rVV10": 5.75, "PBEsol": 5.76, "RPBE": 5.94}, "with zero-point energies": {"r²SCAN": 5.95, "r²SCAN+rVV10": 5.78, "PBEsol": 5.79, "RPBE": 5.96}}}, "agreement": "r²SCAN, r²SCAN+rVV10, PBEsol and RPBE put the static solution energy from I₂ gas from 5.68 to 5.90 eV, a spread of 4% of r²SCAN's value.", "log₁₀ of the solubility in this form": {"under I₂": {"100 °C": {"r²SCAN": -84.4, "r²SCAN+rVV10": -82.3, "PBEsol": -82.0, "RPBE": -85.0}, "400 °C": {"r²SCAN": -48.9, "r²SCAN+rVV10": -47.8, "PBEsol": -47.6, "RPBE": -49.2}, "800 °C": {"r²SCAN": -32.4, "r²SCAN+rVV10": -31.7, "PBEsol": -31.5, "RPBE": -32.6}}, "under HI and H₂": {"100 °C": {"r²SCAN": -86.1, "r²SCAN+rVV10": -83.9, "PBEsol": -83.8, "RPBE": -86.2}, "400 °C": {"r²SCAN": -50.1, "r²SCAN+rVV10": -48.9, "PBEsol": -48.8, "RPBE": -50.1}, "800 °C": {"r²SCAN": -33.3, "r²SCAN+rVV10": -32.5, "PBEsol": -32.4, "RPBE": -33.2}}}, "r²SCAN's lowest form": {"form": "The guest is on a site of Si, 0.14 Å from its centre. An atom of Si (4.6 Å from the guest) lies off the sites, or shares one.", "guest's nearest atoms' distances, Å": {"Ir": [2.58, 2.59, 2.61, 2.68, 2.74, 2.76], "Si": [2.92, 3.0, 3.32]}, "guest's Bader charge, e": 0.3, "guest's Bader volume, Å³": 18.7, "quanta of the guest's vibrations, meV": [20, 23, 24], "relaxation volume, Å³": 26.3, "strain energy of the fixed cell, eV": 0.42, "atoms around the guest (x y z from it, Å)": "Ir -1.00 -1.89 1.44; Ir -1.04 1.94 1.36; Ir 1.79 -0.03 -1.90; Ir -1.07 0.13 -2.46; Ir 1.91 -1.70 0.96; Ir 1.77 2.00 0.70; Si -2.11 1.78 -0.95; Si -2.25 -1.63 -1.14; Si 0.03 -3.32 -0.15; Si 2.75 0.34 1.99; Si -0.01 3.45 -0.20"}, "other low forms": [{"static energy over that form, eV": {"r²SCAN": 0.07, "r²SCAN+rVV10": 0.08, "PBEsol": 0.01, "RPBE": 0.01}, "in r²SCAN": {"form": "The guest is on a site of Si, 0.12 Å from its centre. Site with no atom of its own within 0.7 Å: Si (2.6 Å from the guest). An atom of Si (3.5 Å from the guest) lies off the sites, or shares one. An atom of Si (3.6 Å from the guest) lies off the sites, or shares one.", "guest's nearest atoms' distances, Å": {"Ir": [2.58, 2.61, 2.63, 2.66, 2.7, 2.73], "Si": [2.92, 3.33]}, "guest's Bader charge, e": 0.33, "guest's Bader volume, Å³": 19.1, "quanta of the guest's vibrations, meV": [19, 23, 24], "relaxation volume, Å³": 26.9, "strain energy of the fixed cell, eV": 0.44, "atoms around the guest (x y z from it, Å)": "Ir -0.98 -1.91 -1.44; Ir -0.96 1.82 -1.60; Ir 1.83 -0.20 1.87; Ir -0.94 -0.47 2.44; Ir 1.86 1.74 -0.88; Ir 1.83 -1.84 -0.84; Si -2.06 -1.88 0.86; Si 0.25 3.32 0.04; Si 0.09 -3.43 0.11; Si -2.64 -0.07 -2.30"}}, {"static energy over that form, eV": {"r²SCAN": 0.1, "r²SCAN+rVV10": 0.11, "PBEsol": 0.11, "RPBE": 0.08}, "in r²SCAN": {"form": "The guest is on a site of Si, 0.13 Å from its centre. Site with no atom of its own within 0.7 Å: Si (2.7 Å from the guest). An atom of Si (3.2 Å from the guest) lies off the sites, or shares one. An atom of Si (3.7 Å from the guest) lies off the sites, or shares one.", "guest's nearest atoms' distances, Å": {"Ir": [2.56, 2.61, 2.62, 2.68, 2.69, 2.7], "Si": [2.93, 3.22, 3.3]}, "guest's Bader charge, e": 0.32, "guest's Bader volume, Å³": 18.7, "quanta of the guest's vibrations, meV": [20, 23, 24], "relaxation volume, Å³": 27.4, "strain energy of the fixed cell, eV": 0.45, "atoms around the guest (x y z from it, Å)": "Ir -0.98 -1.91 -1.39; Ir -0.94 1.81 -1.63; Ir 1.82 -0.14 1.88; Ir -1.03 -0.33 2.45; Ir 1.89 1.70 -0.88; Ir 1.83 -1.82 -0.82; Si -2.05 -1.90 0.86; Si -2.43 1.39 1.59; Si 0.28 3.29 0.03; Si 0.09 -3.44 0.10"}}]}, "at the Ir vacancy": {"lone vacancy's formation energy, eV": {"r²SCAN": 1.85, "r²SCAN+rVV10": 1.92, "PBEsol": 1.81, "RPBE": 1.68}, "solution energy, with the making of the vacancy, eV": {"from I₂ gas": {"static": {"r²SCAN": 5.64, "r²SCAN+rVV10": 5.47, "PBEsol": 5.06, "RPBE": 5.43}, "with zero-point energies": {"r²SCAN": 5.66, "r²SCAN+rVV10": 5.49, "PBEsol": 5.08, "RPBE": 5.45}}, "from HI, leaving H₂": {"static": {"r²SCAN": 5.72, "r²SCAN+rVV10": 5.54, "PBEsol": 5.15, "RPBE": 5.47}, "with zero-point energies": {"r²SCAN": 5.74, "r²SCAN+rVV10": 5.55, "PBEsol": 5.17, "RPBE": 5.49}}}, "binding energy, eV": {"static": {"r²SCAN": 2.06, "r²SCAN+rVV10": 2.14, "PBEsol": 2.42, "RPBE": 2.16}, "with zero-point energies": {"r²SCAN": 2.06, "r²SCAN+rVV10": 2.14, "PBEsol": 2.43, "RPBE": 2.16}}, "agreement": "r²SCAN, r²SCAN+rVV10, PBEsol and RPBE put the static binding energy from 2.06 to 2.42 eV, a spread of 17% of r²SCAN's value.", "log₁₀ of the vacancies per host atom that would trap half of the guests": {"100 °C": {"r²SCAN": -28.0, "r²SCAN+rVV10": -29.1, "PBEsol": -32.8, "RPBE": -29.1}, "400 °C": {"r²SCAN": -15.5, "r²SCAN+rVV10": -16.1, "PBEsol": -18.1, "RPBE": -16.1}, "800 °C": {"r²SCAN": -9.7, "r²SCAN+rVV10": -10.1, "PBEsol": -11.3, "RPBE": -10.0}}, "in r²SCAN": {"form": "The guest is on a site of Ir, 0.36 Å from its centre.", "guest's nearest atoms' distances, Å": {"Si": [2.55, 2.55, 2.74, 2.95, 2.97, 2.97], "Ir": [2.61, 3.1, 3.11, 3.11]}, "guest's Bader charge, e": -0.25, "guest's Bader volume, Å³": 21.8, "quanta of the guest's vibrations, meV": [15, 19, 20], "relaxation volume, Å³": 16.8, "strain energy of the fixed cell, eV": 0.17, "atoms around the guest (x y z from it, Å)": "Si -0.71 1.97 1.46; Si -0.71 -1.97 1.46; Ir -2.59 0.00 0.32; Si -1.76 0.00 -2.10; Si 1.66 0.00 2.45; Si 2.20 1.73 -0.98; Si 2.20 -1.73 -0.98; Ir 3.07 0.00 0.47; Ir 0.32 1.64 -2.63; Ir 0.32 -1.64 -2.63; Ir 0.37 -3.44 -0.12; Ir 0.37 3.44 -0.12"}}, "at the Si vacancy": {"lone vacancy's formation energy, eV": {"r²SCAN": 3.52, "r²SCAN+rVV10": 3.64, "PBEsol": 3.63, "RPBE": 3.22}, "solution energy, with the making of the vacancy, eV": {"from I₂ gas": {"static": {"r²SCAN": 4.11, "r²SCAN+rVV10": 3.93, "PBEsol": 3.85, "RPBE": 4.24}, "with zero-point energies": {"r²SCAN": 4.14, "r²SCAN+rVV10": 3.96, "PBEsol": 3.88, "RPBE": 4.27}}, "from HI, leaving H₂": {"static": {"r²SCAN": 4.19, "r²SCAN+rVV10": 4.0, "PBEsol": 3.94, "RPBE": 4.28}, "with zero-point energies": {"r²SCAN": 4.21, "r²SCAN+rVV10": 4.02, "PBEsol": 3.96, "RPBE": 4.31}}}, "binding energy, eV": {"static": {"r²SCAN": 5.25, "r²SCAN+rVV10": 5.4, "PBEsol": 5.46, "RPBE": 4.88}, "with zero-point energies": {"r²SCAN": 5.25, "r²SCAN+rVV10": 5.4, "PBEsol": 5.46, "RPBE": 4.88}}, "agreement": "r²SCAN, r²SCAN+rVV10, PBEsol and RPBE put the static binding energy from 4.88 to 5.46 eV, a spread of 11% of r²SCAN's value.", "log₁₀ of the vacancies per host atom that would trap half of the guests": {"100 °C": {"r²SCAN": -70.9, "r²SCAN+rVV10": -72.9, "PBEsol": -73.4, "RPBE": -65.6}, "400 °C": {"r²SCAN": -39.1, "r²SCAN+rVV10": -40.3, "PBEsol": -40.5, "RPBE": -36.2}, "800 °C": {"r²SCAN": -24.4, "r²SCAN+rVV10": -25.1, "PBEsol": -25.3, "RPBE": -22.5}}, "in r²SCAN": {"form": "The guest is on a site of Si, 0.15 Å from its centre.", "guest's nearest atoms' distances, Å": {"Ir": [2.6, 2.6, 2.62, 2.66, 2.66, 2.67], "Si": [2.95, 2.95, 3.37, 3.37]}, "guest's Bader charge, e": 0.33, "guest's Bader volume, Å³": 18.3, "quanta of the guest's vibrations, meV": [21, 22, 24], "relaxation volume, Å³": 12.0, "strain energy of the fixed cell, eV": 0.09, "atoms around the guest (x y z from it, Å)": "Ir -1.08 1.90 1.41; Ir -1.08 -1.90 1.41; Ir 1.75 0.00 -1.95; Ir 1.75 -1.84 0.80; Ir 1.75 1.84 0.80; Ir -1.08 0.00 -2.44; Si -2.18 -1.71 -1.01; Si -2.18 1.71 -1.01; Si -0.03 -3.36 -0.19; Si -0.03 3.36 -0.19; Si 2.70 0.00 2.14"}}}, "notes_on_the_results": {"doubts": ["In the lowest interstitial at least one of the host's atoms has left its own site, which may take a high barrier. The values assume that such an atom stays near, though it may go off altogether and leave the guest with a vacancy.", "The fixed cell holds 0.42 eV of strain with the lowest interstitial, and in a larger one its energy would probably be lower by half of that or more."]}, "run_times": ["a perfect crystal, relaxed in r²SCAN in VASP, 4 runs (1 to 8 atoms): 74 to 867 s each on 32 vCPUs (AMD EPYC, Intel Xeon).", "a perfect crystal, relaxed in PBEsol in VASP, 3 runs (1 to 8 atoms): 35 to 683 s each on 32 vCPUs (AMD EPYC).", "a perfect crystal, relaxed in RPBE in VASP, 3 runs (1 to 8 atoms): 33 to 605 s each on 32 vCPUs (AMD EPYC, Intel Xeon).", "a perfect crystal, relaxed in r²SCAN+rVV10 in VASP, 3 runs (1 to 8 atoms): 77 to 1,125 s each on 32 vCPUs (AMD EPYC).", "a reference gas, relaxed in r²SCAN in VASP, with its vibrations, 3 runs (2 atoms): 191 to 381 s each on 16 vCPUs (AMD EPYC, Intel Xeon).", "a reference gas, relaxed in PBEsol in VASP, with its vibrations, 3 runs (2 atoms): 65 to 195 s each on 16 vCPUs (AMD EPYC).", "a reference gas, relaxed in RPBE in VASP, with its vibrations, 3 runs (2 atoms): 65 to 102 s each on 16 vCPUs (AMD EPYC).", "a reference gas, relaxed in r²SCAN+rVV10 in VASP, with its vibrations, 3 runs (2 atoms): 435 to 550 s each on 16 vCPUs (AMD EPYC, Intel Xeon).", "single points in r²SCAN and r²SCAN+rVV10 in VASP, with Bader charges by critic2, and r²SCAN's levels on the fine mesh, 13 runs (95 to 97 atoms): 1,524 to 5,968 s each on 32 vCPUs (AMD EPYC, Intel Xeon).", "a PBEsol single point in VASP, on the coarse mesh, 13 runs (95 to 97 atoms): 312 to 1,206 s each on 16 vCPUs (AMD EPYC, Intel Xeon).", "a RPBE single point in VASP, on the coarse mesh, 13 runs (95 to 97 atoms): 350 to 1,102 s each on 16 vCPUs (AMD EPYC, Intel Xeon).", "a search for forms and paths with the learned potential PET-OMat-S 1.0, which only proposes structures (97 atoms): 1,460 s on 8 vCPUs (AMD EPYC).", "a search for forms and paths with the learned potential PET-MAD-S 1.6, which only proposes structures (97 atoms): 2,069 s on 8 vCPUs (AMD EPYC).", "the choice of the next runs, with any further paths from the learned potential PET-OMat-S 1.0, 17 runs: 3 to 259 s each on 4 vCPUs (AMD EPYC, Intel Xeon).", "a r²SCAN single point in VASP, to screen a proposed structure, 116 runs (95 to 97 atoms): 329 to 1,653 s each on 16 vCPUs (AMD EPYC, Intel Xeon).", "a r²SCAN relaxation in VASP, with the guest's force constants, 9 runs (96 to 97 atoms): 1,074 to 2,907 s each on 32 vCPUs (AMD EPYC, Intel Xeon).", "a r²SCAN search for a saddle in VASP, with the guest's force constants and a descent to its ends, 5 runs (97 atoms): 2,127 to 6,122 s each on 32 vCPUs (AMD EPYC, Intel Xeon).", "PBEsol single points in VASP, with and without spin, 4 runs (96 to 97 atoms): 988 to 1,300 s each on 16 vCPUs (AMD EPYC).", "a search for single sites' forms with the learned potential PET-MAD-S 1.6, which only proposes structures, 2 runs (95 atoms): 668 to 902 s each on 4 vCPUs (AMD EPYC).", "a search for single sites' forms with the learned potential PET-OMat-S 1.0, which only proposes structures, 2 runs (95 atoms): 677 to 725 s each on 4 vCPUs (AMD EPYC).", "a r²SCAN relaxation in VASP, 2 runs (95 atoms): 833 to 887 s each on 32 vCPUs (AMD EPYC, Intel Xeon).", "a search for the guest's forms at a vacancy with the learned potential PET-OMat-S 1.0, which only proposes structures, 4 runs (96 atoms): 119 to 342 s each on 8 vCPUs (AMD EPYC, Intel Xeon).", "a search for the guest's forms at a vacancy with the learned potential PET-MAD-S 1.6, which only proposes structures, 2 runs (96 atoms): 163 to 184 s each on 8 vCPUs (AMD EPYC, Intel Xeon)."]}